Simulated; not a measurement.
{"series": "Paramagnetic pairs with a vacancy of Mg in rock-salt MgO, at the charge -1", "what_changes": "its partner (a small v is a vacancy)", "about": "These values are gathered from the members' own records, and the series may have further members that aren't given here. A pair of members is compared in the methods that have both. The methods disagree on it if two put it in opposite orders, each by more than any stated margin, and it's otherwise too close to tell if one is within that margin. Signs are counted likewise. A percentage is null where the mean size is within the margin. Agreement between methods doesn't show that they're right.", "quantities": [{"quantity": "the principal hyperfine coupling of ²⁵Mg, for the shell and along the axis where it's largest in HSE06, in MHz", "methods_and_checks": ["These are calculated by DFT in VASP, in HSE06, a dielectric-dependent PBE0, r²SCAN and PBEsol, all at HSE06's static structure, with no spin–orbit coupling. Even in the hybrids, a small isotropic part can be off by tens of per cent or more for that reason, as each record's tests on radicals show. Each cell has one k-point. For the same spin density a coupling goes as 1/S. Against measured couplings, HSE06's median error in size was 7% for nuclei other than transition-metal guests' own, which passed our check, and 39% for those, which missed it: d³ and d⁵ ions were too small, and the d⁷ and d⁸ ions of Co, Ni and Cu too large."], "members": [{"member": "Li_Mg, S = 1", "HSE06": 2.81, "DD-PBE0": 2.51, "r²SCAN": 2.54, "PBEsol": 1.74}, {"member": "N_O, S = 1", "HSE06": -2.29, "DD-PBE0": -2.44, "r²SCAN": -2.29, "PBEsol": -2.53}, {"member": "Na_Mg, S = 1", "HSE06": 2.87, "DD-PBE0": 2.61, "r²SCAN": 2.51, "PBEsol": 1.78}, {"member": "Ti_Mg, S = 1/2", "note": "the PAW file's error in its metal's a is large", "HSE06": -0.66, "DD-PBE0": -0.6, "r²SCAN": -0.68, "PBEsol": -1.04}, {"member": "v_O, S = 1/2", "HSE06": -26.3, "DD-PBE0": -26.2, "r²SCAN": -25.5, "PBEsol": -27.0}], "agreement": {"margin": 1.0, "all methods": {"on_each_member's_sign": {"agree": 4, "disagree": 0, "too_close_to_tell": 1}, "on_each_pair's_order": {"agree": 9, "disagree": 0, "too_close_to_tell": 1}}, "DD-PBE0 against HSE06": {"on_each_member's_sign": {"agree": 4, "disagree": 0, "too_close_to_tell": 1}, "on_each_pair's_order": {"agree": 9, "disagree": 0, "too_close_to_tell": 1}, "mean_difference": -0.11, "mean_absolute_difference_as_percent_of_the_mean_size": 2.5, "mean_absolute_difference_in_changes_between_members_as_percent_of_their_mean_size": 1.8}, "r²SCAN against HSE06": {"on_each_member's_sign": {"agree": 4, "disagree": 0, "too_close_to_tell": 1}, "on_each_pair's_order": {"agree": 9, "disagree": 0, "too_close_to_tell": 1}, "mean_difference": 0.03, "mean_absolute_difference_as_percent_of_the_mean_size": 4.2, "mean_absolute_difference_in_changes_between_members_as_percent_of_their_mean_size": 4.1}, "PBEsol against HSE06": {"on_each_member's_sign": {"agree": 4, "disagree": 0, "too_close_to_tell": 1}, "on_each_pair's_order": {"agree": 9, "disagree": 0, "too_close_to_tell": 1}, "mean_difference": -0.696, "mean_absolute_difference_as_percent_of_the_mean_size": 10.0, "mean_absolute_difference_in_changes_between_members_as_percent_of_their_mean_size": 3.8}}}, {"quantity": "the principal hyperfine coupling of ¹⁷O, for the shell and along the axis where it's largest in HSE06, in MHz", "methods_and_checks": ["These are calculated by DFT in VASP, in HSE06, a dielectric-dependent PBE0, r²SCAN and PBEsol, all at HSE06's static structure, with no spin–orbit coupling. Even in the hybrids, a small isotropic part can be off by tens of per cent or more for that reason, as each record's tests on radicals show. Each cell has one k-point. For the same spin density a coupling goes as 1/S. Against measured couplings, HSE06's median error in size was 7% for nuclei other than transition-metal guests' own, which passed our check, and 39% for those, which missed it: d³ and d⁵ ions were too small, and the d⁷ and d⁸ ions of Co, Ni and Cu too large."], "members": [{"member": "Li_Mg, S = 1", "HSE06": -144.0, "DD-PBE0": -153.0, "r²SCAN": -145.0, "PBEsol": -86.7}, {"member": "N_O, S = 1", "HSE06": -12.5, "DD-PBE0": -12.3, "r²SCAN": -14.5, "PBEsol": -12.3}, {"member": "Na_Mg, S = 1", "HSE06": -139.0, "DD-PBE0": -149.0, "r²SCAN": -139.0, "PBEsol": -84.6}, {"member": "Ti_Mg, S = 1/2", "note": "the PAW file's error in its metal's a is large", "HSE06": -6.98, "DD-PBE0": -7.02, "r²SCAN": -10.7, "PBEsol": -6.64}, {"member": "v_O, S = 1/2", "HSE06": -29.2, "DD-PBE0": -29.4, "r²SCAN": -31.1, "PBEsol": -29.4}], "agreement": {"margin": 1.0, "all methods": {"on_each_member's_sign": {"agree": 5, "disagree": 0}, "on_each_pair's_order": {"agree": 10, "disagree": 0}}, "DD-PBE0 against HSE06": {"on_each_member's_sign": {"agree": 5, "disagree": 0}, "on_each_pair's_order": {"agree": 10, "disagree": 0}, "mean_difference": -3.81, "mean_absolute_difference_as_percent_of_the_mean_size": 5.9, "mean_absolute_difference_in_changes_between_members_as_percent_of_their_mean_size": 7.3}, "r²SCAN against HSE06": {"on_each_member's_sign": {"agree": 5, "disagree": 0}, "on_each_pair's_order": {"agree": 10, "disagree": 0}, "mean_difference": -1.72, "mean_absolute_difference_as_percent_of_the_mean_size": 2.6, "mean_absolute_difference_in_changes_between_members_as_percent_of_their_mean_size": 2.1}, "PBEsol against HSE06": {"on_each_member's_sign": {"agree": 5, "disagree": 0}, "on_each_pair's_order": {"agree": 10, "disagree": 0}, "mean_difference": 22.4, "mean_absolute_difference_as_percent_of_the_mean_size": 33.9, "mean_absolute_difference_in_changes_between_members_as_percent_of_their_mean_size": 42.2}}}]}